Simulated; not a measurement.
{"material": "P31c Si₃N₄(10-10) on I4/mmm Na₄OI₂(001)", "family": "junctions of semiconductors and insulators", "design": {"substrate": "Na4OI2", "film": "Si3N4 P31c", "fit": 1}, "method": "One abrupt interface between two stoichiometric slabs in vacuum, at 0 K, with the film strained to the substrate. Indices are on the axes of each space group's standard setting. Each crystal was relaxed beforehand in r²SCAN+rVV10 in VASP. The learned potential PET-MAD ranked its faces and endings, and with D3 chose the arrangement, and but for magnetic metals and some other magnets set the film's thinning and inner displacements and each slab's far face, which DFT holds as they are. r²SCAN+rVV10 in our DFT code (PAW, 480 eV, dipole correction) relaxed up to 6 Å on each side of the interface, and the same atoms of each slab alone, for up to three pairs of endings. The values are those of the pair with the highest work of separation less the cost of its two cuts, which is the potential's less what the bare slabs gain in DFT. Band edges are those of the unstrained bulk crystals in HSE06, plus any spin–orbit shift from r²SCAN in VASP, lined up by the atoms' potentials in each slab's middle, and followed to the interface along any field there.", "check_against_measurements": {"summary": "The valence offsets were compared with published measurements on 103 pairs, whatever face was measured, and the conduction offsets on 40, many of them derived from measured gaps. They were 0.91 and 0.93 eV off (root mean square). Half of the valence offsets were within 0.38 eV, but 19 missed by over 1 eV, and the worst by 3.9 eV. Sorted afterwards, those with a face that is said to be made neutral by a partly filled plane, or with a warning of a field, did no better than predicting no change, and those with a gap of over 6 eV were about 1.2 eV off. The work and the dipole are unchecked. About a fifth of the library was added after this comparison: most of its magnets, ordered alloys and semimetals, every crystal of over 24 atoms, and those with Pr, Nd or a noble gas.", "properties": {"valence offset": {"bar": "missed, with a mean error in a change of 0.92 eV, against a bar of 0.35 and 1.76 for predicting no change", "least_change_taken_as_resolved": "0.95 eV"}, "conduction offset": {"bar": "missed, with a mean error in a change of 0.70 eV, against a bar of 0.35 and 1.42 for predicting no change", "least_change_taken_as_resolved": "0.95 eV"}}}, "known_limit": "Our DFT code often warns that a k-mesh, which is shifted off Γ, lacks the crystal's symmetry. For 107 bulk crystals with that warning, the HSE06 gaps were within 0.1 eV of VASP's. Its effect on the slabs is untested.", "warnings": ["Only those faces of Si₃N₄ that have small cells were tried, so it may have one of lower energy.", "Nothing tests how far the two crystals would react in time, or whether this interface could be grown. Other faces, endings or oxygen contents can give very different values."], "caution": "Some of these results are doubtful; see the notes after them.", "substrate": {"formula": "Na4OI2", "space_group": "I4/mmm", "lattice_lengths_A": [4.601, 4.601, 15.753], "face": "(001)", "cells_in_the_ending": 1, "outer_planes_before_relaxing": "NaI, Na₂O at 2.4 Å", "on_the_relaxed_bare_face": "each element's outermost atom lies at a depth of 0.0 Å for I, 0.2 Å for Na and 2.4 Å for O", "hse06_gap_eV": 3.72, "r2scan_rvv10_gap_without_spin_orbit_coupling_eV": 3.06, "spin_orbit_coupling_included": true, "bare_ionisation_energy_eV": 5.36, "bare_electron_affinity_eV": 1.63}, "film": {"formula": "Si3N4", "space_group": "P31c", "lattice_lengths_A": [7.744, 7.744, 5.614], "face": "(10-10)", "cells_in_the_ending": 1, "outer_planes_before_relaxing": "Si, SiN at 0.7 Å, N₄ at 1.2 Å, Si at 1.7 Å (the cut goes through a plane of Si₂, and leaves it partly filled, with Si)", "on_the_relaxed_bare_face": "each element's outermost atom lies at a depth of 0.0 Å for Si and 0.1 Å for N", "note": "The lattice lengths are the unstrained crystal's, and the bare levels the strained film's.", "hse06_gap_eV": 6.14, "r2scan_rvv10_gap_without_spin_orbit_coupling_eV": 5.31, "spin_orbit_coupling_included": false, "bare_ionisation_energy_eV": 6.57, "bare_electron_affinity_eV": 0.43}, "fit": "3 cells of Si₃N₄(10-10) on 6 of Na₄OI₂(001), with [1-213] along [010], in 127.0 Å² and 378 atoms; the film is strained by +1.5% and −4.0% in the plane and +0.7% along its normal", "values": {"valence_offset_eV": -0.29, "conduction_offset_eV": 2.13, "work_of_separation_J_per_m2": 0.65, "shortest_distance_across_A": 2.39, "interface_dipole_eV": 0.93, "alignment": "straddling (type I), with the lower conduction edge in Na₄OI₂ and the higher valence edge in Na₄OI₂"}, "standard_errors": {}, "definitions": {"valence_offset_eV": "The film's valence edge less the substrate's.", "conduction_offset_eV": "The film's conduction edge less the substrate's.", "work_of_separation_J_per_m2": "The energy to part the interface into two relaxed slabs, with the film still strained.", "shortest_distance_across_A": "The shortest distance between an atom of the substrate and one of the film.", "interface_dipole_eV": "How far joining raises the film's levels against the substrate's, from where a common vacuum level puts them."}, "search": ["the learned potential PET-MAD, with D3's dispersion, relaxed 32 placings of 2 pairs of endings, and has a work of separation of 0.73 J/m² for this one", "Na₄OI₂ ends, before relaxing and in one cell of its face, in NaI, Na₂O at 2.4 Å", "Si₃N₄ ends, before relaxing and in one cell of its face, in Si, SiN at 0.7 Å, N₄ at 1.2 Å, Si at 1.7 Å (the cut goes through a plane of Si₂, and leaves it partly filled, with Si)"], "other_endings": ["in the same DFT with Si₃N₄ ending in N₂, Si₂N at 0.5 Å, Si at 1.1 Å, Si at 1.7 Å (the cut goes through a plane of N₄, and leaves it partly filled, with N₂), which ranks 0.36 J/m² behind: valence offset −2.21 eV, conduction offset +0.20 eV, dipole +0.84 eV and work of separation 0.33 J/m², with a bare ionisation energy of 8.41 eV for Si₃N₄ and N–Na nearest across (its joined cell's furthest atom, of N, moved 1.22 Å; less sure, for a rearranged joined cell and a rearranged bare slab)"], "bonding": "shortest distance across 2.39 Å (N–Na, the film's atom first); contacts within 1.17 times their covalent radii and 0.7 Å of both atoms' shortest: N–Na 2.4 per nm² at 2.39–2.76 Å, Si–I 2.4 per nm² at 2.54–2.63 Å, Si–Na 1.6 per nm² at 3.09–3.22 Å", "structure": {"cell_A": [[9.203, 0.0, 0.0], [0.0, 13.804, 0.0], [0.0, 0.0, 56.0]], "symbols": "I Na Na Na O Na I I Na Na Na O Na I I Na Na Na O Na I I Na Na Na O Na I I Na Na Na O Na I I Na Na Na O Na I I Na Na Na O Na I I Na Na Na O Na I I Na Na Na O Na I I Na Na Na O Na I I Na Na Na O Na I I Na Na Na O Na I I Na Na Na O Na I I Na Na Na O Na I I Na Na Na O Na I I Na Na Na O Na I I Na Na Na O Na I I Na Na Na O Na I Si Si N N N N N Si Si Si Si N N N N N N Si Si Si Si N N N N N Si Si Si Si N N N N N Si Si Si Si N N N N N N Si Si Si Si N N N N N Si Si Si Si N N N N N Si Si Si Si N N N N N N Si Si Si Si N N N N N Si Si Si Si N N N N N Si Si Si Si N N N N N N Si Si Si Si N N N N N Si Si Si Si N N N N N Si Si Si Si N N N N N N Si Si Si Si N N N N N Si Si Si Si N N N N N Si Si Si Si N N N N N N Si Si Si Si N N N N N Si Si Si Si N N N N N Si Si Si Si N N N N N N Si Si Si Si N N N N N Si Si Si Si N N N N N Si Si Si Si N N N N N N Si Si Si Si N N N N N Si Si Si Si N N N N N Si Si Si Si N N N N N N Si Si Si Si N N N N N Si Si", "substrate_atoms": 126, "positions_from_the_learned_potential_A": [[2.3, 2.3, 6.95], [0.0, 13.8, 7.15], [2.31, 0.0, 9.38], [9.2, 2.3, 9.38], [0.0, 0.0, 9.38], [0.0, 0.0, 11.63], [2.3, 2.3, 11.78], [0.0, 0.0, 14.85], [2.3, 2.3, 14.99], [0.0, 2.3, 17.25], [2.3, 0.0, 17.25], [2.3, 2.3, 17.25], [2.3, 2.3, 19.51], [0.0, 0.0, 19.65], [2.3, 2.3, 22.72], [0.0, 0.0, 22.87], [2.29, 13.73, 25.09], [9.13, 2.3, 25.1], [0.0, 13.78, 25.13], [4.82, 4.34, 27.65], [1.93, 2.4, 27.55], [2.3, 6.9, 6.95], [0.0, 4.6, 7.15], [2.31, 4.61, 9.38], [9.2, 6.9, 9.38], [0.0, 4.6, 9.38], [0.0, 4.6, 11.63], [2.3, 6.9, 11.78], [0.0, 4.6, 14.85], [2.3, 6.9, 14.99], [0.0, 6.9, 17.25], [2.3, 4.6, 17.25], [2.3, 6.9, 17.25], [2.3, 6.9, 19.51], [0.0, 4.6, 19.65], [2.3, 6.9, 22.72], [0.0, 4.6, 22.87], [2.3, 4.6, 25.11], [9.15, 6.96, 25.14], [0.01, 4.64, 25.17], [4.72, 9.38, 27.36], [2.71, 6.97, 27.62], [2.3, 11.5, 6.95], [0.0, 9.2, 7.15], [2.31, 9.21, 9.38], [9.2, 11.5, 9.38], [0.0, 9.21, 9.38], [0.0, 9.2, 11.63], [2.3, 11.5, 11.78], [0.0, 9.2, 14.85], [2.3, 11.5, 14.99], [0.0, 11.5, 17.25], [2.3, 9.2, 17.25], [2.3, 11.5, 17.25], [2.3, 11.5, 19.51], [0.0, 9.2, 19.65], [2.3, 11.5, 22.72], [0.0, 9.2, 22.87], [2.3, 9.25, 25.17], [0.1, 11.43, 25.15], [0.03, 9.19, 25.03], [4.51, 0.05, 27.54], [2.38, 11.49, 27.32], [6.9, 2.3, 6.95], [4.6, 13.8, 7.15], [6.91, 0.0, 9.38], [4.6, 2.3, 9.38], [4.61, 0.0, 9.38], [4.6, 0.0, 11.63], [6.9, 2.3, 11.78], [4.6, 0.0, 14.85], [6.9, 2.3, 14.99], [4.6, 2.3, 17.25], [6.9, 0.0, 17.25], [6.9, 2.3, 17.25], [6.9, 2.3, 19.51], [4.6, 0.0, 19.65], [6.9, 2.3, 22.72], [4.6, 0.0, 22.87], [6.9, 0.04, 25.08], [4.65, 2.3, 25.1], [4.58, 0.04, 25.17], [8.89, 4.7, 27.44], [6.96, 2.18, 27.34], [6.9, 6.9, 6.95], [4.6, 4.6, 7.15], [6.91, 4.61, 9.38], [4.6, 6.9, 9.38], [4.61, 4.6, 9.38], [4.6, 4.6, 11.63], [6.9, 6.9, 11.78], [4.6, 4.6, 14.85], [6.9, 6.9, 14.99], [4.6, 6.9, 17.25], [6.9, 4.6, 17.25], [6.9, 6.9, 17.25], [6.9, 6.9, 19.51], [4.6, 4.6, 19.65], [6.9, 6.9, 22.72], [4.6, 4.6, 22.87], [6.87, 4.61, 25.12], [4.67, 6.9, 25.09], [4.56, 4.56, 25.18], [0.25, 8.54, 29.05], [6.81, 6.89, 27.29], [6.9, 11.5, 6.95], [4.6, 9.2, 7.15], [6.91, 9.21, 9.38], [4.6, 11.5, 9.38], [4.61, 9.21, 9.38], [4.6, 9.2, 11.63], [6.9, 11.5, 11.78], [4.6, 9.2, 14.85], [6.9, 11.5, 14.99], [4.6, 11.5, 17.25], [6.9, 9.2, 17.25], [6.9, 11.5, 17.25], [6.9, 11.5, 19.51], [4.6, 9.2, 19.65], [6.9, 11.5, 22.72], [4.6, 9.2, 22.87], [6.98, 9.15, 25.11], [4.53, 11.53, 25.05], [4.66, 9.24, 25.11], [0.05, 13.69, 27.41], [6.88, 11.62, 27.41], [8.51, 0.74, 49.05], [8.21, 11.22, 48.43], [6.59, 11.15, 48.94], [8.55, 12.98, 48.57], [9.06, 9.91, 48.76], [1.13, 6.37, 48.55], [2.27, 9.05, 48.16], [2.38, 7.44, 47.93], [3.18, 10.22, 47.39], [8.53, 13.08, 46.75], [0.81, 9.74, 47.42], [1.87, 11.04, 46.7], [8.32, 11.43, 46.61], [2.67, 7.09, 46.26], [4.21, 9.48, 46.22], [6.92, 9.1, 46.22], [0.4, 8.62, 46.11], [1.94, 12.49, 45.78], [7.05, 10.74, 45.71], [1.64, 7.89, 45.16], [3.97, 9.65, 44.55], [0.96, 6.7, 44.13], [2.44, 9.01, 44.14], [1.62, 12.41, 44.05], [7.06, 10.62, 43.98], [8.14, 13.24, 43.69], [0.58, 13.62, 43.4], [2.87, 11.86, 43.0], [7.47, 11.86, 42.85], [2.11, 9.02, 42.46], [0.47, 8.64, 42.17], [2.46, 10.62, 41.88], [3.15, 7.81, 41.81], [7.07, 9.0, 41.71], [8.62, 11.3, 41.68], [8.6, 9.63, 41.26], [0.13, 12.52, 40.68], [2.44, 10.75, 40.15], [6.56, 12.54, 40.12], [8.06, 13.33, 39.85], [2.34, 9.11, 39.59], [8.83, 9.43, 39.55], [1.16, 11.73, 39.55], [0.8, 6.81, 39.51], [6.53, 11.03, 39.26], [8.09, 1.03, 38.99], [0.91, 8.45, 38.96], [7.8, 10.22, 38.43], [0.93, 11.93, 37.85], [7.09, 9.0, 37.43], [8.61, 11.3, 37.4], [7.75, 0.9, 37.3], [0.93, 8.32, 37.23], [2.0, 10.94, 36.93], [3.65, 11.32, 36.64], [9.01, 0.36, 36.25], [1.34, 9.56, 36.1], [8.25, 11.32, 35.71], [6.61, 10.94, 35.42], [8.64, 12.92, 35.12], [0.09, 10.1, 35.04], [0.91, 6.71, 34.96], [2.51, 9.0, 34.98], [2.44, 7.34, 34.57], [3.19, 10.19, 33.94], [8.59, 13.04, 33.4], [0.42, 10.2, 33.33], [1.96, 10.92, 33.0], [8.46, 11.39, 32.88], [5.75, 11.76, 32.87], [7.27, 0.17, 32.83], [6.8, 9.1, 32.47], [0.36, 8.74, 32.42], [2.37, 12.05, 31.7], [7.01, 10.79, 32.32], [1.67, 7.89, 31.75], [3.89, 9.7, 31.16], [0.71, 6.74, 30.95], [2.6, 8.68, 30.57], [1.4, 12.23, 30.36], [6.99, 10.69, 30.56], [8.13, 13.42, 30.14], [0.52, 13.53, 30.73], [6.96, 12.21, 29.87], [2.38, 5.34, 49.05], [2.08, 2.02, 48.43], [0.45, 1.95, 48.94], [2.41, 3.77, 48.57], [2.93, 0.71, 48.76], [4.19, 10.97, 48.55], [5.33, 13.65, 48.16], [5.44, 12.04, 47.93], [6.25, 1.02, 47.39], [2.39, 3.88, 46.75], [3.88, 0.54, 47.42], [4.93, 1.84, 46.7], [2.19, 2.23, 46.61], [5.74, 11.69, 46.26], [7.27, 0.27, 46.22], [0.78, 13.7, 46.22], [3.47, 13.22, 46.11], [5.01, 3.28, 45.78], [0.92, 1.54, 45.71], [4.71, 12.5, 45.16], [7.04, 0.44, 44.55], [4.03, 11.3, 44.13], [5.51, 13.61, 44.14], [4.68, 3.2, 44.05], [0.93, 1.42, 43.98], [2.0, 4.04, 43.69], [3.65, 4.41, 43.4], [5.94, 2.66, 43.0], [1.34, 2.66, 42.85], [5.18, 13.62, 42.46], [3.54, 13.24, 42.17], [5.52, 1.42, 41.88], [6.22, 12.41, 41.81], [0.94, 13.6, 41.71], [2.49, 2.1, 41.68], [2.47, 0.43, 41.26], [3.2, 3.32, 40.68], [5.51, 1.55, 40.15], [0.43, 3.33, 40.12], [1.93, 4.13, 39.85], [5.41, 13.71, 39.59], [2.7, 0.23, 39.55], [4.23, 2.53, 39.55], [3.87, 11.41, 39.51], [0.39, 1.83, 39.26], [1.96, 5.63, 38.99], [3.98, 13.05, 38.96], [1.66, 1.02, 38.43], [4.0, 2.73, 37.85], [0.95, 13.6, 37.43], [2.47, 2.1, 37.4], [1.62, 5.5, 37.3], [3.99, 12.92, 37.23], [5.07, 1.74, 36.93], [6.71, 2.11, 36.64], [2.87, 4.96, 36.25], [4.4, 0.36, 36.1], [2.11, 2.11, 35.71], [0.47, 1.74, 35.42], [2.51, 3.72, 35.12], [3.16, 0.9, 35.02], [3.99, 11.3, 34.96], [5.56, 13.6, 34.96], [5.51, 11.95, 34.54], [6.25, 1.0, 33.92], [2.48, 3.84, 33.39], [3.5, 0.99, 33.3], [5.02, 1.74, 32.94], [2.34, 2.2, 32.87], [8.81, 2.58, 32.87], [1.14, 4.79, 32.85], [0.66, 13.73, 32.53], [3.43, 13.34, 32.37], [5.46, 2.87, 31.64], [0.88, 1.59, 32.34], [4.75, 12.5, 31.67], [6.98, 0.49, 31.15], [3.8, 11.32, 30.93], [5.72, 13.26, 30.48], [4.57, 3.17, 30.25], [0.9, 1.46, 30.58], [2.02, 4.26, 30.22], [3.62, 4.39, 30.72], [0.95, 2.98, 29.91], [5.44, 9.94, 49.05], [5.14, 6.62, 48.43], [3.52, 6.55, 48.94], [5.48, 8.38, 48.57], [5.99, 5.31, 48.76], [7.26, 1.76, 48.55], [8.4, 4.45, 48.16], [8.51, 2.84, 47.93], [0.12, 5.62, 47.39], [5.46, 8.48, 46.75], [6.95, 5.14, 47.42], [8.0, 6.44, 46.7], [5.25, 6.83, 46.61], [8.8, 2.49, 46.26], [1.14, 4.87, 46.22], [3.85, 4.49, 46.22], [6.54, 4.02, 46.11], [8.08, 7.89, 45.78], [3.99, 6.14, 45.71], [7.78, 3.29, 45.16], [0.9, 5.05, 44.55], [7.1, 2.1, 44.13], [8.58, 4.41, 44.14], [7.75, 7.81, 44.05], [3.99, 6.02, 43.98], [5.07, 8.64, 43.69], [6.71, 9.02, 43.4], [9.01, 7.26, 43.0], [4.4, 7.26, 42.85], [8.25, 4.41, 42.46], [6.61, 4.04, 42.17], [8.59, 6.02, 41.88], [0.08, 3.2, 41.81], [4.01, 4.4, 41.71], [5.55, 6.7, 41.68], [5.53, 5.03, 41.26], [6.26, 7.92, 40.68], [8.58, 6.15, 40.15], [3.49, 7.93, 40.12], [5.0, 8.73, 39.85], [8.47, 4.51, 39.59], [5.76, 4.83, 39.55], [7.3, 7.13, 39.55], [6.94, 2.21, 39.51], [3.46, 6.43, 39.26], [5.03, 10.23, 38.99], [7.04, 3.85, 38.96], [4.73, 5.62, 38.43], [7.07, 7.33, 37.85], [4.02, 4.4, 37.43], [5.54, 6.7, 37.4], [4.68, 10.11, 37.3], [7.06, 3.72, 37.23], [8.14, 6.34, 36.93], [0.58, 6.71, 36.64], [5.94, 9.56, 36.25], [7.47, 4.96, 36.1], [5.18, 6.72, 35.71], [3.54, 6.34, 35.42], [5.58, 8.32, 35.12], [6.22, 5.49, 35.03], [7.04, 2.1, 34.95], [8.63, 4.4, 34.97], [8.57, 2.74, 34.54], [0.12, 5.59, 33.94], [5.54, 8.43, 33.39], [6.56, 5.57, 33.31], [8.08, 6.33, 32.99], [5.42, 6.8, 32.89], [2.69, 7.16, 32.9], [4.21, 9.37, 32.84], [3.76, 4.53, 32.51], [6.52, 4.15, 32.34], [8.47, 7.5, 31.74], [3.96, 6.2, 32.35], [7.84, 3.29, 31.65], [0.84, 5.1, 31.17], [6.88, 2.11, 30.91], [8.85, 4.02, 30.45], [7.64, 7.78, 30.31], [3.96, 6.11, 30.59], [4.99, 8.82, 30.08], [6.61, 8.96, 30.66], [3.79, 7.6, 29.88]], "relaxed_positions_A": [[2.3, 2.3, 6.95], [0.0, 13.8, 7.15], [2.31, 0.0, 9.38], [9.2, 2.3, 9.38], [0.0, 0.0, 9.38], [0.0, 0.0, 11.63], [2.3, 2.3, 11.78], [0.0, 0.0, 14.85], [2.3, 2.3, 14.99], [0.0, 2.3, 17.25], [2.3, 0.0, 17.25], [2.3, 2.3, 17.25], [2.3, 2.3, 19.51], [0.0, 0.0, 19.65], [2.3, 2.3, 22.72], [0.0, 0.0, 22.87], [2.28, 13.73, 25.09], [9.13, 2.3, 25.11], [-0.0, 13.77, 25.13], [4.81, 4.34, 27.61], [1.94, 2.38, 27.55], [2.3, 6.9, 6.95], [0.0, 4.6, 7.15], [2.31, 4.61, 9.38], [9.2, 6.9, 9.38], [0.0, 4.6, 9.38], [0.0, 4.6, 11.63], [2.3, 6.9, 11.78], [0.0, 4.6, 14.85], [2.3, 6.9, 14.99], [0.0, 6.9, 17.25], [2.3, 4.6, 17.25], [2.3, 6.9, 17.25], [2.3, 6.9, 19.51], [0.0, 4.6, 19.65], [2.3, 6.9, 22.72], [0.0, 4.6, 22.87], [2.29, 4.6, 25.11], [9.14, 6.96, 25.15], [0.01, 4.64, 25.17], [4.72, 9.36, 27.34], [2.66, 6.98, 27.63], [2.3, 11.5, 6.95], [0.0, 9.2, 7.15], [2.31, 9.21, 9.38], [9.2, 11.5, 9.38], [0.0, 9.21, 9.38], [0.0, 9.2, 11.63], [2.3, 11.5, 11.78], [0.0, 9.2, 14.85], [2.3, 11.5, 14.99], [0.0, 11.5, 17.25], [2.3, 9.2, 17.25], [2.3, 11.5, 17.25], [2.3, 11.5, 19.51], [0.0, 9.2, 19.65], [2.3, 11.5, 22.72], [0.0, 9.2, 22.87], [2.29, 9.24, 25.17], [0.1, 11.43, 25.15], [0.02, 9.19, 25.03], [4.51, 0.05, 27.52], [2.39, 11.47, 27.36], [6.9, 2.3, 6.95], [4.6, 13.8, 7.15], [6.91, 0.0, 9.38], [4.6, 2.3, 9.38], [4.61, 0.0, 9.38], [4.6, 0.0, 11.63], [6.9, 2.3, 11.78], [4.6, 0.0, 14.85], [6.9, 2.3, 14.99], [4.6, 2.3, 17.25], [6.9, 0.0, 17.25], [6.9, 2.3, 17.25], [6.9, 2.3, 19.51], [4.6, 0.0, 19.65], [6.9, 2.3, 22.72], [4.6, 0.0, 22.87], [6.9, 0.04, 25.09], [4.66, 2.29, 25.09], [4.57, 0.03, 25.17], [8.88, 4.7, 27.43], [6.95, 2.18, 27.4], [6.9, 6.9, 6.95], [4.6, 4.6, 7.15], [6.91, 4.61, 9.38], [4.6, 6.9, 9.38], [4.61, 4.6, 9.38], [4.6, 4.6, 11.63], [6.9, 6.9, 11.78], [4.6, 4.6, 14.85], [6.9, 6.9, 14.99], [4.6, 6.9, 17.25], [6.9, 4.6, 17.25], [6.9, 6.9, 17.25], [6.9, 6.9, 19.51], [4.6, 4.6, 19.65], [6.9, 6.9, 22.72], [4.6, 4.6, 22.87], [6.87, 4.61, 25.12], [4.66, 6.89, 25.1], [4.55, 4.55, 25.19], [0.32, 8.75, 29.12], [6.8, 6.87, 27.32], [6.9, 11.5, 6.95], [4.6, 9.2, 7.15], [6.91, 9.21, 9.38], [4.6, 11.5, 9.38], [4.61, 9.21, 9.38], [4.6, 9.2, 11.63], [6.9, 11.5, 11.78], [4.6, 9.2, 14.85], [6.9, 11.5, 14.99], [4.6, 11.5, 17.25], [6.9, 9.2, 17.25], [6.9, 11.5, 17.25], [6.9, 11.5, 19.51], [4.6, 9.2, 19.65], [6.9, 11.5, 22.72], [4.6, 9.2, 22.87], [6.97, 9.13, 25.11], [4.52, 11.53, 25.05], [4.65, 9.23, 25.11], [0.04, 13.69, 27.39], [6.89, 11.58, 27.41], [8.51, 0.74, 49.07], [8.21, 11.22, 48.45], [6.59, 11.15, 48.97], [8.55, 12.98, 48.59], [9.06, 9.91, 48.78], [1.12, 6.37, 48.57], [2.26, 9.05, 48.18], [2.37, 7.44, 47.95], [3.18, 10.22, 47.41], [8.53, 13.08, 46.77], [0.81, 9.74, 47.44], [1.86, 11.04, 46.73], [8.32, 11.43, 46.63], [2.67, 7.09, 46.28], [4.2, 9.48, 46.24], [6.92, 9.1, 46.24], [0.4, 8.62, 46.13], [1.94, 12.49, 45.8], [7.05, 10.74, 45.73], [1.64, 7.89, 45.19], [3.97, 9.65, 44.57], [0.96, 6.7, 44.15], [2.44, 9.01, 44.17], [1.61, 12.41, 44.07], [7.06, 10.62, 44.0], [8.14, 13.24, 43.71], [0.58, 13.62, 43.42], [2.87, 11.86, 43.03], [7.47, 11.86, 42.88], [2.11, 9.02, 42.49], [0.47, 8.64, 42.2], [2.46, 10.62, 41.9], [3.15, 7.81, 41.83], [7.07, 9.0, 41.73], [8.62, 11.3, 41.7], [8.6, 9.63, 41.28], [0.13, 12.52, 40.7], [2.44, 10.75, 40.17], [6.56, 12.54, 40.14], [8.06, 13.33, 39.87], [2.34, 9.11, 39.62], [8.83, 9.43, 39.58], [1.16, 11.73, 39.57], [0.8, 6.81, 39.53], [6.53, 11.03, 39.28], [8.09, 1.03, 39.01], [0.91, 8.45, 38.98], [7.79, 10.22, 38.45], [0.93, 11.93, 37.87], [7.09, 9.0, 37.45], [8.61, 11.3, 37.42], [7.75, 0.9, 37.32], [0.92, 8.32, 37.25], [2.0, 10.94, 36.95], [3.64, 11.32, 36.67], [9.0, 0.36, 36.27], [1.33, 9.56, 36.12], [8.25, 11.32, 35.73], [6.61, 10.94, 35.44], [8.64, 12.92, 35.14], [0.09, 10.11, 35.06], [0.91, 6.71, 34.98], [2.51, 9.0, 35.0], [2.44, 7.34, 34.59], [3.19, 10.19, 33.95], [8.59, 13.03, 33.41], [0.42, 10.2, 33.35], [1.96, 10.92, 33.01], [8.46, 11.39, 32.9], [5.74, 11.77, 32.89], [7.27, 0.17, 32.84], [6.8, 9.1, 32.48], [0.36, 8.74, 32.44], [2.36, 12.04, 31.71], [7.01, 10.79, 32.33], [1.67, 7.89, 31.77], [3.89, 9.7, 31.17], [0.72, 6.74, 30.97], [2.61, 8.68, 30.58], [1.38, 12.21, 30.38], [6.98, 10.7, 30.58], [8.13, 13.42, 30.15], [0.53, 13.53, 30.74], [6.96, 12.21, 29.87], [2.37, 5.34, 49.07], [2.07, 2.02, 48.45], [0.45, 1.95, 48.97], [2.41, 3.77, 48.59], [2.92, 0.71, 48.78], [4.19, 10.97, 48.57], [5.33, 13.65, 48.18], [5.44, 12.04, 47.95], [6.25, 1.02, 47.41], [2.39, 3.88, 46.77], [3.88, 0.54, 47.44], [4.93, 1.84, 46.73], [2.18, 2.23, 46.63], [5.74, 11.69, 46.28], [7.27, 0.27, 46.24], [0.78, 13.7, 46.24], [3.47, 13.22, 46.13], [5.01, 3.28, 45.8], [0.92, 1.54, 45.73], [4.71, 12.5, 45.19], [7.04, 0.44, 44.57], [4.03, 11.3, 44.15], [5.51, 13.61, 44.17], [4.68, 3.2, 44.07], [0.92, 1.42, 44.0], [2.0, 4.04, 43.71], [3.64, 4.41, 43.42], [5.94, 2.66, 43.03], [1.33, 2.66, 42.88], [5.18, 13.62, 42.49], [3.54, 13.24, 42.2], [5.52, 1.42, 41.9], [6.21, 12.41, 41.83], [0.94, 13.6, 41.73], [2.48, 2.1, 41.7], [2.46, 0.43, 41.28], [3.19, 3.32, 40.7], [5.51, 1.55, 40.17], [0.42, 3.33, 40.14], [1.93, 4.13, 39.87], [5.4, 13.71, 39.62], [2.7, 0.23, 39.58], [4.23, 2.53, 39.57], [3.87, 11.41, 39.53], [0.39, 1.83, 39.28], [1.96, 5.63, 39.01], [3.97, 13.05, 38.98], [1.66, 1.02, 38.45], [4.0, 2.73, 37.87], [0.95, 13.6, 37.45], [2.47, 2.1, 37.42], [1.61, 5.5, 37.32], [3.99, 12.92, 37.25], [5.07, 1.74, 36.95], [6.71, 2.11, 36.67], [2.87, 4.96, 36.27], [4.4, 0.36, 36.12], [2.11, 2.11, 35.73], [0.47, 1.74, 35.44], [2.51, 3.72, 35.13], [3.16, 0.91, 35.04], [3.98, 11.3, 34.98], [5.56, 13.61, 34.98], [5.51, 11.95, 34.56], [6.25, 1.0, 33.93], [2.47, 3.83, 33.4], [3.49, 0.99, 33.32], [5.02, 1.73, 32.95], [2.34, 2.2, 32.89], [8.81, 2.58, 32.89], [1.14, 4.79, 32.86], [0.67, 13.72, 32.54], [3.43, 13.34, 32.38], [5.46, 2.86, 31.65], [0.88, 1.59, 32.35], [4.75, 12.51, 31.69], [6.99, 0.49, 31.15], [3.8, 11.32, 30.94], [5.73, 13.26, 30.5], [4.58, 3.17, 30.25], [0.89, 1.46, 30.59], [2.03, 4.25, 30.23], [3.63, 4.39, 30.73], [0.96, 2.98, 29.91], [5.44, 9.94, 49.07], [5.14, 6.62, 48.45], [3.52, 6.55, 48.97], [5.48, 8.38, 48.59], [5.99, 5.31, 48.78], [7.26, 1.76, 48.57], [8.4, 4.45, 48.18], [8.51, 2.84, 47.95], [0.12, 5.62, 47.41], [5.46, 8.48, 46.77], [6.95, 5.14, 47.44], [8.0, 6.44, 46.73], [5.25, 6.83, 46.63], [8.8, 2.49, 46.28], [1.14, 4.87, 46.24], [3.85, 4.49, 46.24], [6.54, 4.02, 46.13], [8.08, 7.89, 45.8], [3.98, 6.14, 45.73], [7.78, 3.29, 45.19], [0.9, 5.05, 44.57], [7.1, 2.1, 44.15], [8.58, 4.41, 44.17], [7.75, 7.81, 44.07], [3.99, 6.02, 44.0], [5.07, 8.64, 43.71], [6.71, 9.02, 43.42], [9.0, 7.26, 43.03], [4.4, 7.26, 42.88], [8.25, 4.41, 42.49], [6.61, 4.04, 42.2], [8.59, 6.02, 41.9], [0.08, 3.2, 41.83], [4.0, 4.4, 41.73], [5.55, 6.7, 41.7], [5.53, 5.03, 41.28], [6.26, 7.92, 40.7], [8.57, 6.15, 40.17], [3.49, 7.93, 40.14], [4.99, 8.73, 39.87], [8.47, 4.51, 39.62], [5.76, 4.83, 39.58], [7.3, 7.13, 39.57], [6.94, 2.21, 39.53], [3.46, 6.43, 39.28], [5.02, 10.23, 39.01], [7.04, 3.85, 38.98], [4.73, 5.62, 38.45], [7.06, 7.33, 37.87], [4.02, 4.4, 37.45], [5.54, 6.7, 37.42], [4.68, 10.11, 37.32], [7.06, 3.72, 37.25], [8.14, 6.34, 36.95], [0.58, 6.71, 36.67], [5.94, 9.56, 36.27], [7.47, 4.96, 36.12], [5.18, 6.72, 35.73], [3.54, 6.34, 35.44], [5.58, 8.32, 35.13], [6.22, 5.5, 35.05], [7.04, 2.1, 34.97], [8.63, 4.4, 34.99], [8.57, 2.74, 34.56], [0.11, 5.59, 33.95], [5.54, 8.43, 33.41], [6.56, 5.57, 33.33], [8.08, 6.33, 33.0], [5.42, 6.79, 32.9], [2.69, 7.16, 32.92], [4.21, 9.37, 32.85], [3.76, 4.52, 32.53], [6.52, 4.15, 32.35], [8.47, 7.5, 31.74], [3.96, 6.21, 32.36], [7.84, 3.29, 31.66], [0.85, 5.1, 31.18], [6.88, 2.11, 30.93], [8.86, 4.01, 30.47], [7.67, 7.8, 30.3], [3.96, 6.12, 30.6], [5.0, 8.82, 30.09], [6.62, 8.97, 30.67], [3.79, 7.61, 29.88]], "largest_force_eV_per_A": 0.065}, "notes_on_the_results": {"warnings": ["Alone, the slab of Si₃N₄ has states deep in its gap, as a face that isn't fully reconstructed does. Its bare levels, the dipole and the work may therefore be far from a real surface's, and so may the line-up where the crystals hardly bond.", "The joined cell has rearranged, moving an atom of Na in Na₄OI₂ by 1.8 Å, and another search could end elsewhere.", "The crystals have begun to react or mix, and the values include that. These atoms have lost at least half of their shortest bonds to their own crystal, and are bonded to the other: 1 Na of Na₄OI₂ (from O to N)."]}, "run_times": ["structure search with the learned potential PET-MAD and D3 (378 atoms): 1,607 s on 16 vCPUs (AMD EPYC).", "r²SCAN+rVV10 potentials and edges of a bulk crystal in our DFT code, 2 runs (7 to 28 atoms): 6 to 8 s each on 16 vCPUs (AMD EPYC, Intel Xeon).", "HSE06 band edges of a bulk crystal in our DFT code, 2 runs (7 to 28 atoms): 10 to 12 s each on 16 vCPUs (AMD EPYC).", "r²SCAN+rVV10 relaxation of a slab in our DFT code, 5 runs (126 to 378 atoms): 167 to 1,750 s each on 16 vCPUs (Intel Xeon).", "r²SCAN+rVV10 single point of a slab in our DFT code, 5 runs (126 to 378 atoms): 89 to 468 s each on 16 vCPUs (Intel Xeon)."]}